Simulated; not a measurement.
{"property": "local vibrational modes of a defect", "host": "β-Ga₂O₃", "formula": "Ga2O3", "defect": "P on a site of O", "symbol": "P_O", "charge": "+1", "space_group_of_the_host": "C2/m", "series": ["Local modes of an atom on a site of O in β-Ga₂O₃", "Local modes of P_O in β-Ga₂O₃, by charge", "Local modes of P_O(+1) across hosts"], "method": "Every value is calculated by DFT, and not measured, in the plane-wave PAW program VASP 6.6.1, and is in the meta-GGA r²SCAN unless it's under another method's name. The cell has 80 sites, on the lattice of r²SCAN in our DFT code, with one mean-value k-point, a cutoff of 500 eV and the PAW files Ga_d_GW, O_GW_new and P_GW. Its charge has a uniform background, and its forces no correction for that. Each run began with a rough one in PBEsol, from neutral atoms, whose mismatch in charge can set off a BRMIX warning there. The form and spin that it starts from were the lowest at this charge in HSE06, in a search of many sites, shapes and spins in our DFT code, in which this charge is stable for some Fermi levels. That leaves out states whose carrier spreads into the host's bands. Such a search misses a lower form in about 4% of cases. r²SCAN relaxed that start, and moved the light atom (P#1) by ±0.02 Å along three axes. The other force constants began as the perfect supercell's in r²SCAN, with guessed springs for new bonds. Those that a local mode needs were then calculated, by further moves along it, until at least 95% of it lay along calculated moves. That analysis is by our own code. To compare methods, the screened hybrid HSE06 and the GGAs PBEsol and RPBE were each set to relax the defect in that cell, and to move one light atom there along its stiffest axis. All keep that one lattice. Each method's own would change its values. There is no dispersion term, spin–orbit coupling, temperature or zero-point expansion of the lattice.", "lab_check": "For modes of heavier atoms, r²SCAN passed a check against 45 measured lines in semiconductors, with none in an oxide. It found no mode for one. Its harmonic values of the rest were 2.0% off on average and 9% at worst, and its changes between defects in one host were 8% off, with the right sign in 269 of the 270 that were over 3%. HSE06 was about 2% off, and PBEsol and RPBE 3 to 4% too low. Over both H and heavier atoms, 45 isotope shifts were 4.6% off. Most of the measured lines were read in abstracts, reviews and tables, and no mode in a gap of the host's bands was among them.", "known_error": "In 95 defects in oxides, nitrides and other crystals with wide gaps, a cell of about twice this size changed local modes by 0.5% on average and 2.6% at most, but for one that relaxed otherwise. A 2×2×2 k-mesh changed those of about 120 defects by 0.2% on average and 3% at most. Harder PAW files at 950 eV changed 115 defects' modes by 0.5% on average and 7% at most. Moving every atom changed three defects' by at most 0.2%. A mode near a band's edge can count as local in one cell and not in another, and one can be missed if it's weakly localised, above all in a gap, or if it lies mostly on a displaced neighbour. Under 1,000 cm⁻¹ HSE06's values, which come from its forces, are now and then rough. ", "definitions": "A local mode here lies outside the perfect crystal's phonon bands (over 1% above their top, or in a gap and 2.5% clear of them), and has at least 30% of its kinetic energy on the light atoms and their neighbours. The defect's other atoms may have modes of their own, which are given apart, and only where they were calculated and lie over 2% above the bands. The point group is that of the atoms within about 3 Å of the defect, to 0.05 Å. Modes that it makes degenerate are given as one, at their mean, since the cell's shape and its k-points can split them, and can lower the point group too. Wavenumbers are harmonic unless they're called anharmonic, and are for each element's commonest isotope. Whether a mode shows in infrared absorption or Raman scattering isn't calculated. A light atom's force constants and own wavenumbers are with every other atom held, along its three principal axes, and aren't lines of a spectrum. Its quartiles are those of the wavenumbers among which its kinetic energy along that axis is shared once all atoms move. Inside the host's bands these are rough, since they rest mostly on the perfect crystal's force constants, and are no sharp lines. A small v is a vacancy.", "structure_in_r²SCAN": {"shape": "One P lies 0.56 Å from a 3-fold site of O, with 1 O at 1.74 Å and 3 Ga at 2.22 to 2.23 Å.", "point_group": "Cs", "atoms_Å": {"P#1": "0.000 0.000 0.000", "O#2": "-0.371 0.000 1.700", "Ga#3": "-1.153 -1.684 -0.862", "Ga#4": "-1.153 1.688 -0.863", "Ga#5": "2.198 0.015 -0.390"}, "largest_force_left_eV/Å": 0.008}, "electrons_in_r²SCAN": {"net_spin_μB": 0, "least_gap_within_one_spin_at_the_k_point_eV": 3.39, "energies_of_other_net_spins_above_it_unrelaxed_eV": {"2 μB": 3.35}}, "top_of_the_host's_phonon_bands_in_r²SCAN": "809 cm⁻¹, from the force constants of a perfect cell of 170 sites. Those lack the long-range field of the longest longitudinal optical waves, which may lie higher, or in a gap. Without that field a gap among the optical bands can also close, and a mode in it then isn't listed.", "local_modes": "In r²SCAN none was found about P#1, whose motion is shared among the host's own modes, or only weakly localised.", "light_atoms_in_r²SCAN": [{"atom": "P#1", "neighbours_Å": {"O#2": 1.74, "Ga#3": 2.216, "Ga#4": 2.219, "Ga#5": 2.232}, "principal_axes": [{"axis": "-0.98 -0.06 -0.19", "force_constant_eV/Å²": 26.9, "own_wavenumber_cm⁻¹": 486, "quartiles_cm⁻¹": [470, 520, 530]}, {"axis": "0.12 -0.95 -0.29", "force_constant_eV/Å²": 23.3, "own_wavenumber_cm⁻¹": 452, "quartiles_cm⁻¹": [400, 490, 500]}, {"axis": "-0.16 -0.31 0.94", "force_constant_eV/Å²": 23.1, "own_wavenumber_cm⁻¹": 450, "quartiles_cm⁻¹": [210, 370, 620]}]}], "own_wavenumber_of_P#1_along_its_stiffest_axis": {"by_method_cm⁻¹": {"r²SCAN": 486, "HSE06": 484, "PBEsol": 470, "RPBE": 480}, "methods'_range_as_%_of_their_mean": 3.4}, "bonds_by_method_Å": {"P#1–O#2": {"r²SCAN": 1.74, "HSE06": 1.721, "PBEsol": 1.748, "RPBE": 1.761}}, "host_crystal": {"primitive_cell_Å": ["0.0000 3.0398 0.0000", "-1.3888 0.0000 5.6410", "6.1283 -1.5199 0.0022"], "supercell_matrices": {"80 sites": [[-1, 1, -1], [2, 0, -1], [-3, -1, -1]]}}, "run_times": ["r²SCAN relaxation, force constants and local modes, in VASP, in the small cell (80 atoms): 1,351 s on 16 vCPUs (Intel Xeon).", "HSE06 relaxation and displacements, in VASP, in the small cell (80 atoms): 3,168 s on 32 vCPUs (AMD EPYC).", "PBEsol relaxation and displacements, in VASP, in the small cell (80 atoms): 251 s on 16 vCPUs (AMD EPYC).", "RPBE relaxation and displacements, in VASP, in the small cell (80 atoms): 305 s on 16 vCPUs (AMD EPYC).", "r²SCAN single point at another spin, in VASP, in the small cell (80 atoms): 330 s on 16 vCPUs (AMD EPYC)."]}